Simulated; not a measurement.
{"formula": "FrPmSe2", "space_group": "R-3m", "property": "effective masses", "method": {"name": "r²SCAN+rVV10 without spin–orbit coupling or phonons, as the bare bands' conductivity masses, averaged over each edge's carriers at 300 K", "program": "Our DFT code and BoltzTraP2 26.3.1", "known_error": "We have no test with 4f electrons in the core, and in our tests against HSE06 with spin–orbit coupling, r²SCAN's mean masses were 8% off for the electrons of 12 semiconductors and 13% off for the holes of nine, which were mostly too light."}, "notes": ["A carrier's mass is the harmonic mean over directions.", "The distance to the next band is the least at one k-point, among the states within 0.1 eV of the edge.", "Spin–orbit coupling on its heavy atoms can change the masses markedly.", "Real 4f levels, which are left out, can lie within the gap, and then take the place of a band edge.", "Spin–orbit coupling splits a degenerate valence top, and can make the holes' density-of-states mass lighter.", "Coordinates of k are in the reciprocal axes of the conventional cell.", "The remaining notes are on the crystal's structure and ground state.", "Nearly all the compounds of Fr from which the hull is built are copies of like elements' compounds, so a missing competing phase is likelier than usual.", "Pm is calculated as trivalent, with its 4f electrons held in the core, so their moment and levels are left out. Its PAW file is pslibrary's, regenerated with an added f projector that was set by agreement with VASP.", "The gap in r²SCAN+rVV10 is usually too narrow, but the 4f levels that are left out, above all Pr's and Tb's, can really lie inside a wide gap, and make the real one narrower still.", "With spin–orbit coupling a gap in r²SCAN+rVV10 is usually too narrow, so it needn't be nearer the real one than the gap without.", "The ground state's values with spin–orbit coupling are our DFT code's without it, plus the changes that VASP finds in r²SCAN, since our DFT code can't add it with our PAW files that hold 4f electrons in the core."], "caution": "The crystal's structure or ground state is in some doubt; see the notes after the results.", "structure": {"cell": {"a": 4.328, "c": 25.507}, "sites": [["Fr", "3a", 0, 0, 0], ["Pm", "3b", 0, 0, 0.5], ["Se", "6c", 0, 0, 0.229]], "relaxed_in": "r²SCAN+rVV10", "starting_structure": "a guess, made by putting other elements into another crystal's structure, with its cell estimated from like compounds, by learned potentials and a fit to DFT's volumes"}, "values": {"electron_mass_mₑ": 0.47, "electron_masses_by_direction_mₑ": {"in the ab plane": 0.43, "along c": 0.58}, "electron_density_of_states_mass_mₑ": 1.2, "effective_density_of_conduction_states_at_300_K_per_cm3": 3.2e+19, "conduction_bottom_at": "zone-boundary point k = (0, 0.5, 1)", "distance_to_the_next_conduction_band_eV": 2.05, "hole_mass_mₑ": 0.84, "hole_masses_by_direction_mₑ": {"in the ab plane": 0.6, "along c": 4.0}, "hole_density_of_states_mass_mₑ": 1.7, "effective_density_of_valence_states_at_300_K_per_cm3": 5.6e+19, "valence_top_at": "Γ", "distance_to_the_next_valence_band_eV": 0.0}, "ground_state": {"method": "r²SCAN+rVV10", "program": "our DFT code", "energy_above_hull_meV_per_atom": 0, "magnetic_order_without_4f_moments": "none"}, "notes_on_the_results": {"notes": ["Two bands meet at the valence top, to within 5 meV.", "The remaining notes are on the crystal's structure and ground state.", "The ground state's band edges weren't searched for again with spin–orbit coupling, so its gap with that may be too wide."]}, "run_times": {"this_property": ["Our DFT code, r²SCAN+rVV10 single point with band energies, 4 runs (4 atoms, 81 k-points): from 14 s (bands at 50 k-points) to 32 s (bands at 253 k-points) on 4 vCPUs (Intel Xeon), summing to 1.8 min.", "Our DFT code, r²SCAN+rVV10 single point with band energies, 2 runs (4 atoms, 81 k-points, bands at 320 k-points): 4 to 10 s each on 16 vCPUs.", "BoltzTraP2, band interpolation and Boltzmann transport (4 atoms, 4 bands, 751 irreducible k-points): 27 s on 4 vCPUs (AMD EPYC).", "Together these used 13 vCPU-minutes."]}}